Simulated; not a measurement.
{"property": "ideal tensile strength", "host": "NbAl3", "host_structure": "D0₂₂", "load": "tension along [1 0 0]", "hydrostatic_pressure_GPa": 4, "series": ["The ideal strength of D0₂₂ NbAl3 in tension along [1 0 0], by pressure"], "definition": "The crystal is stretched along [1 0 0], which is z, with its atoms and the other five stresses relaxed. The x axis is along [0 1 0]. The pressure, which is negative in tension, is applied first and kept. Strains are from that state, and stresses are beyond it. The ideal strength is the first peak of the true stress against the engineering strain, along a path that keeps the cell's periodicity and the symmetry that the load leaves. It is an upper bound for a crystal with no defects, and real ones usually fail far below it.", "method": "r²SCAN, PBEsol and RPBE each relaxed the crystal and followed its own path, in VASP 6.6.1 (a patched build), in a cell of 4 atoms with 3,087 k-points and Methfessel–Paxton smearing of 0.2 eV. All values are from plane waves to 600 eV and the PAW datasets Nb_sv_GW and Al. Stresses were corrected for the basis's Pulay stress. An optimiser of ours relaxed whatever the load's symmetry leaves free, until what was left should change the stress by about 1% or 0.02 GPa, though a point, even the peak, can be some 6% high where the crystal is about to give way. The highest point was then nudged, within that symmetry, and relaxed again more tightly. A fall of under 2% or 0.12 GPa isn't counted as a peak. The peak is the highest calculated point, so its strain can be off by half a step, and its stress can be about 2% low. The runs had no spin, and at the highest stress a start from parallel moments found no lower state. r²SCAN's path was tested near its highest stress, and further back if it was unstable there. The test took the phonons by finite displacements (Phonopy), at the 8 wavevectors of a supercell of 32 atoms with 128 k-points, and long waves in every direction from the elastic constants under that stress. It misses instabilities at other wavevectors, and any that has healed by that strain. Wavevectors are in the conventional cell's reciprocal vectors. There is no spin–orbit coupling, zero-point motion or temperature.", "known_errors": "Values of this sort haven't been checked against measurements. In a sample of cases, a finer k-mesh with less smearing moved most peaks by under 1%, but several metals' by up to 7%. Where a curve pauses, the mesh can also decide whether that pause counts as the first peak, and so change the value severalfold. Single points in a second code, our DFT code, on the same structures gave most peak stresses within 2%, and all over 1 GPa within 6%. A metal's first slope is less certain than its peak. ", "peak_stress_GPa": {"r2SCAN": 26.6, "PBEsol": 23.6, "RPBE": 22.4}, "agreement": "The methods span 4.2 GPa, or 17% of their mean size.", "strain_at_the_peak_percent": {"r2SCAN": 15.0, "PBEsol": 14.4, "RPBE": 14.4}, "how_the_path_ends": {"r2SCAN, PBEsol and RPBE": "The stress passes through a smooth peak."}, "earlier_instability": "In r²SCAN the path becomes unstable at about 14.4% strain and 26.1 GPa, which is 98% of its highest stress, by a soft phonon at q = (0.5, 0.5, 0). Beyond that the crystal would leave this path. It may fail there, or turn into a less symmetric form that carries more, which wasn't followed.", "unstrained_crystal": {"space_group": "I4/mmm (139)", "conventional_cell_to_which_the_indices_refer": {"r2SCAN": {"a_ang": 3.798, "c_ang": 8.488}, "PBEsol": {"a_ang": 3.79, "c_ang": 8.485}, "RPBE": {"a_ang": 3.836, "c_ang": 8.584}}, "structure_r2SCAN": {"cell_ang": [[1.899, 4.244, -1.899], [-1.899, 4.244, 1.899], [1.899, -4.244, 1.899]], "atoms_ang": ["Nb 0.000 0.000 0.000", "Al 0.000 4.244 0.000", "Al 1.899 2.122 0.000", "Al 0.000 2.122 1.899"]}}, "path_r2SCAN": {"columns": ["strain_percent", "stress_GPa", "enthalpy_meV_per_atom", "volume_change_percent", "strain_along_x_percent", "strain_along_y_percent", "the_Nb–Al_bond_that_stretches_most_ang"], "rows": ["0.0 | 0.0 | 0.0 | 0.0 | 0.0 | 0.0 | 2.848", "1.0 | 2.38 | 1.1 | 0.5 | -0.4 | -0.1 | 2.86", "2.5 | 5.88 | 7.0 | 1.3 | -0.9 | -0.3 | 2.878", "5.0 | 11.4 | 27.4 | 2.8 | -1.7 | -0.4 | 2.911", "7.5 | 16.5 | 60.0 | 4.3 | -2.5 | -0.5 | 2.946", "10.0 | 21.0 | 103.3 | 5.8 | -3.3 | -0.6 | 2.982", "12.5 | 24.6 | 155.4 | 7.2 | -4.2 | -0.5 | 3.02", "15.0 | 26.6 | 213.6 | 8.3 | -5.8 | 0.0 | 3.062", "16.2 | 26.4 | 243.4 | 8.6 | -6.9 | 0.3 | 3.085", "17.5 | 20.1 | 270.1 | 7.0 | -10.8 | 2.1 | 3.119"]}, "tests_of_stability_r2SCAN": {"columns": ["strain_percent", "lowest_phonon", "stiffness_of_the_softest_long_wave_GPa"], "rows": ["10.0 | 3.26 THz at q = (0, 0, 1) | 63.7", "12.5 | 2.65 THz at q = (0, 0, 1) | 45.0", "15.0 | 1.50i THz at q = (0.5, 0.5, 0) | 15.1"]}, "path_PBEsol_strain_percent_and_stress_GPa": "0.0 0.0; 1.0 2.27; 2.5 5.61; 5.0 10.9; 7.5 15.8; 10.0 19.9; 12.5 22.9; 13.8 23.5; 14.4 23.6; 15.0 23.6; 15.6 22.9; 16.2 21.7; 17.5 2.86", "path_RPBE_strain_percent_and_stress_GPa": "0.0 0.02; 1.0 2.14; 2.5 5.29; 5.0 10.3; 7.5 14.8; 10.0 18.7; 12.5 21.6; 13.8 22.2; 14.4 22.4; 15.0 22.2; 15.6 21.8; 16.2 20.7; 17.5 2.44", "at_the_highest_stress_r2SCAN": {"space_group": "Immm (71)", "stresses_xx_yy_zz_yz_xz_xy_GPa_tension_positive": [-0.01, -0.02, 26.6, 0.0, 0.0, 0.0], "bonds_in_the_cell_with_their_lengths_unstrained_and_here_ang": ["4 Nb–Al: 2.85 to 3.06", "4 Al–Al: 2.85 to 3.03", "4 Nb–Al: 2.69 to 2.82", "4 Al–Al: 2.69 to 2.82", "4 Al–Al: 2.85 to 2.79", "4 Nb–Al: 2.85 to 2.76"], "structure": {"cell_ang": [[1.789, 4.242, -2.184], [-1.789, 4.242, 2.184], [1.789, -4.242, 2.184]], "atoms_ang": ["Nb 0.000 0.000 0.000", "Al 0.000 4.242 0.000", "Al 1.789 2.095 0.000", "Al 0.000 2.147 2.184"]}}, "run_times": ["r²SCAN relaxation of the crystal, in VASP, 2 runs (4 atoms): 376 to 722 s each on 16 vCPUs (Intel Xeon).", "r²SCAN relaxations along the path, in VASP, 2 runs (4 atoms): 1,296 to 1,343 s each on 16 vCPUs (AMD EPYC).", "r²SCAN single point at the peak, and a trial of moments, in VASP (4 atoms): 533 s on 16 vCPUs (AMD EPYC).", "r²SCAN phonons and stiffness of the unstrained crystal, in VASP (32 atoms): 5,126 s on 32 vCPUs (AMD EPYC).", "r²SCAN phonons and stiffness of the strained crystal, in VASP, 3 runs (32 atoms): 4,428 to 6,658 s each on 32 vCPUs (AMD EPYC, Intel Xeon).", "PBEsol relaxation of the crystal, in VASP (4 atoms): 126 s on 16 vCPUs (AMD EPYC).", "PBEsol relaxations along the path, in VASP (4 atoms): 898 s on 16 vCPUs (AMD EPYC).", "RPBE relaxation of the crystal, in VASP (4 atoms): 78 s on 16 vCPUs (AMD EPYC).", "RPBE relaxations along the path, in VASP (4 atoms): 1,222 s on 16 vCPUs (AMD EPYC)."]}